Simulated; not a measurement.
{"property": "how strain changes a point defect's energies", "host": "SiGe ordered as zinc blende", "formula": "SiGe", "defect": "N on a site of Si", "symbol": "N_Si", "method": "Plane-wave PAW DFT, in a supercell of 256 sites with one k-point away from Γ, Gaussian smearing of 0.01 eV and no symmetry, at 0 K and without vibrations, dispersion or spin–orbit coupling. Each charge starts from its own lowest site, structure and spin, which a search of many sites, rebonded shapes and random moves had found in r²SCAN and HSE06, without strain. HSE06 relaxed the atoms to 0.005 eV/Å without strain, and to 0.01 at each strain of the series. DD-r²SCAN and r²SCAN each moved the atoms again, without strain. Each method has its own lattice and elastic constants, and its cutoff's middle is 510 eV in HSE06, 570 eV in DD-r²SCAN and 570 eV in r²SCAN. DD-r²SCAN is a dielectric-dependent global hybrid on r²SCAN, whose 7.7% of exact exchange is the inverse of r²SCAN's optical permittivity. G₀W₀ gives only the slope of the host's gap, on r²SCAN's orbitals and lattice and among 6×6×6 k-points. Each relaxed cell was searched for lower electronic states, with an open shell's net spin held. A strained one starts from the unstrained structure and magnetic order, so another form may come lower under strain. Dipoles come from the stress less the perfect supercell's, averaged over the defect's own symmetry. Charged formation energies have Kumagai and Oba's correction, with r²SCAN's static permittivity and its slope in the strain. Their dipoles take the band edge's own slope, in place of the program's estimated offset.", "known_error": "Against measurements, and as a share of their mean size, HSE06 missed the volumes of 12 dopants in Si, Ge, GaAs and diamond by 20% on average, the pressure shifts of 16 levels in Si, Ge, GaAs and InP by 19%, and the traceless dipoles of 6 defects in Si and diamond by 26%, with every clear sign right. Most of those levels' shifts are largely the band's own. No other host was checked, and so no oxide or nitride.", "definitions": "Strain and stress are positive in tension. The conventional cell's a lies along x and its b in the plane of x and y, and tensors are listed as xx, yy, zz, yz, xz and xy. The elastic dipole is minus the formation energy's slope in the strain, with the atoms' chemical potentials fixed. The relaxation volume is that energy's slope in the pressure, where 1 Å³ is 6.24 meV/GPa. It's the crystal's change of volume at a fixed number of sites. An atom's listed neighbours are only its nearest, and may leave out bonds that are over about a tenth longer. A charged defect's values depend on where its electrons go, and have the Fermi level tied to the valence band's top unless they name the conduction band. Where a strain splits either edge, dipoles and slopes take its mean, while the series takes the highest valence state and the lowest conduction one. Under biaxial strain the crystal is a film on the named plane with a free face, and under uniaxial stress a bar along the named direction with free sides, both by linear elasticity. Slopes are for the printed orientation under each equivalent plane or direction. The series takes at each sign the one that lowers the energy most, as if the defect could turn. Each charge is oriented and turned by itself, so the difference of two charges' printed slopes needn't be a level's.", "notes": ["At the charge -1: The search met a lower arrangement of the same atoms, as another defect or with the host rebuilt, so this one is only metastable."], "host_crystal": {"space_group": "F-43m", "a_b_c_Å": {"HSE06": [5.551, 5.551, 5.551], "DD-r²SCAN": [5.538, 5.538, 5.538], "r²SCAN": [5.547, 5.547, 5.547]}, "volume_per_atom_Å3": {"HSE06": 21.38, "DD-r²SCAN": 21.24, "r²SCAN": 21.33}, "bulk_modulus_GPa": {"HSE06": 85, "DD-r²SCAN": 87, "r²SCAN": 84}, "elastic_constants_in_HSE06_GPa": {"C11": 150, "C12": 53, "C44": 76}, "band_gap_eV": {"HSE06": 1.1, "DD-r²SCAN": 1.08, "r²SCAN": 0.77}, "gap_under_pressure_meV_per_GPa": {"HSE06": -17.4, "DD-r²SCAN": -16.5, "r²SCAN": -17.6, "G₀W₀": -11.4}, "dipole_to_add_per_unit_charge_for_the_conduction_band_in_HSE06_eV": [-1.5, -1.5, -1.5, 0.0, 0.0, 0.0]}, "states": [{"charge": 1, "net_spin_μB": 0, "structure_in_HSE06": {"point_group_within_0.04_Å": "-43m", "in_words": "One N has 4 Ge at 2.12 Å, and lies on a site of Si, which in the perfect crystal has 4 neighbours at a mean 2.40 Å.", "nearest_atoms_Å": ["N 0.00 0.00 0.00", "Ge 1.22 -1.22 -1.22", "Ge -1.22 1.22 -1.22", "Ge -1.22 -1.22 1.22", "Ge 1.22 1.22 1.22"]}, "Bader_charges_and_volumes_in_HSE06": "N -1.43 e and 15.3 Å³; the perfect host's Ge -0.29 e and 23.2 Å³; the perfect host's Si +0.29 e and 19.5 Å³", "elastic_dipole_eV": {"HSE06": [-11.5, -11.5, -11.5, 0.0, 0.0, 0.0], "DD-r²SCAN": [-11.2, -11.2, -11.2, 0.0, 0.0, 0.0], "r²SCAN": [-10.6, -10.6, -10.6, 0.0, 0.0, 0.0]}, "relaxation_volume_Å3": {"HSE06": -21.7, "DD-r²SCAN": -20.6, "r²SCAN": -20.2}, "relaxation_volume_with_the_Fermi_level_at_the_conduction_band_Å3": {"HSE06": -24.5, "DD-r²SCAN": -23.3, "r²SCAN": -23.0}, "slopes_of_the_formation_energy": {"meV_per_%_of_biaxial_strain": {"(0 0 1), (0 1 0), (1 0 0)": {"HSE06": 149, "DD-r²SCAN": 145, "r²SCAN": 138}}, "meV_per_%_of_strain_under_uniaxial_stress": {"[1 1 0], [1 -1 0], [1 0 -1], [0 1 1], [0 1 -1], [1 0 1]": {"HSE06": 72, "DD-r²SCAN": 70, "r²SCAN": 67}}}}, {"charge": 0, "net_spin_μB": 1, "structure_in_HSE06": {"point_group_within_0.04_Å": "-43m", "in_words": "One N has 4 Ge at 2.12 Å, and lies on a site of Si, which in the perfect crystal has 4 neighbours at a mean 2.40 Å.", "nearest_atoms_Å": ["N 0.00 0.00 0.00", "Ge 1.22 -1.22 -1.23", "Ge -1.23 1.23 -1.23", "Ge -1.23 -1.23 1.23", "Ge 1.22 1.22 1.22"]}, "Bader_charges_and_volumes_in_HSE06": "N -1.36 e and 15.0 Å³", "elastic_dipole_eV": {"HSE06": [-11.3, -11.3, -11.3, 0.0, 0.0, 0.0], "DD-r²SCAN": [-10.9, -10.9, -10.9, 0.0, 0.0, 0.0], "r²SCAN": [-10.5, -10.5, -10.5, 0.0, 0.0, 0.0]}, "relaxation_volume_Å3": {"HSE06": -21.2, "DD-r²SCAN": -20.2, "r²SCAN": -19.9}, "slopes_of_the_formation_energy": {"meV_per_%_of_biaxial_strain": {"(0 0 1), (0 1 0), (1 0 0)": {"HSE06": 145, "DD-r²SCAN": 142, "r²SCAN": 136}}, "meV_per_%_of_strain_under_uniaxial_stress": {"[1 1 0], [1 -1 0], [1 0 -1], [0 1 1], [0 1 -1], [1 0 1]": {"HSE06": 70, "DD-r²SCAN": 68, "r²SCAN": 66}}}}, {"charge": -1, "net_spin_μB": 0, "structure_in_HSE06": {"point_group_within_0.04_Å": "3m", "in_words": "One N has 3 Ge at 1.93 Å, and lies 0.86 Å from a site of Si, which in the perfect crystal has 4 neighbours at a mean 2.40 Å. The host's other largest moves are Ge by 0.34 Å, Ge by 0.34 Å and Ge by 0.34 Å.", "nearest_atoms_Å": ["N 0.00 0.00 0.00", "Ge 0.79 -0.79 -1.57", "Ge 0.79 1.57 0.79", "Ge -1.57 -0.79 0.79"]}, "Bader_charges_and_volumes_in_HSE06": "N -1.53 e and 15.1 Å³", "elastic_dipole_eV": {"HSE06": [-9.5, -9.5, -9.5, -6.6, 6.6, -6.6], "DD-r²SCAN": [-9.2, -9.2, -9.2, -6.7, 6.7, -6.7], "r²SCAN": [-8.9, -8.9, -8.9, -6.4, 6.4, -6.4]}, "relaxation_volume_Å3": {"HSE06": -17.9, "DD-r²SCAN": -17.1, "r²SCAN": -17.0}, "relaxation_volume_with_the_Fermi_level_at_the_conduction_band_Å3": {"HSE06": -15.1, "DD-r²SCAN": -14.4, "r²SCAN": -14.2}, "slopes_of_the_formation_energy": {"meV_per_%_of_biaxial_strain": {"(0 0 1), (0 1 0), (1 0 0)": {"HSE06": 123, "DD-r²SCAN": 120, "r²SCAN": 116}}, "meV_per_%_of_strain_under_uniaxial_stress": {"[1 1 0], [1 0 -1], [0 1 1]": {"HSE06": 128, "DD-r²SCAN": 127, "r²SCAN": 123}, "[1 -1 0], [0 1 -1], [1 0 1]": {"HSE06": -10, "DD-r²SCAN": -11, "r²SCAN": -10}}}}], "levels": [{"transition": "(+1/0)", "above_the_valence_band_eV": {"HSE06": 0.49, "DD-r²SCAN": 0.41, "r²SCAN": 0.21}, "growth_of_its_distance_from_the_valence_band_meV_per_GPa": {"HSE06": 3, "DD-r²SCAN": 3, "r²SCAN": 2}, "growth_of_its_distance_from_the_conduction_band_meV_per_GPa": {"HSE06": -21, "DD-r²SCAN": -19, "r²SCAN": -20}}, {"transition": "(0/-1)", "above_the_valence_band_eV": {"HSE06": 0.81, "DD-r²SCAN": 0.78, "r²SCAN": 0.64}, "growth_of_its_distance_from_the_valence_band_meV_per_GPa": {"HSE06": 20, "DD-r²SCAN": 19, "r²SCAN": 18}, "growth_of_its_distance_from_the_conduction_band_meV_per_GPa": {"HSE06": -38, "DD-r²SCAN": -36, "r²SCAN": -36}}], "agreement_of_the_methods": "Each of the defect's volumes and slopes has 3 methods. Of the 15 that aren't close to zero, they agree on every sign, and their range is a median 6% of the largest size. They agree on the order of the charges' volumes.", "series_in_HSE06": {"hydrostatic_pressure": {"volume_change_%": [-1.5, 0.0, 1.5], "pressure_GPa": [1.32, 0.0, -1.23], "band_gap_eV": [1.074, 1.096, 1.118], "charge_+1": {"change_in_formation_energy_meV": [-176, 0, 169], "the_same_at_the_conduction_band_meV": [-199, 0, 190], "mean_distance_from_N_to_its_4_nearest_Ge_Å": [2.103, 2.116, 2.129]}, "charge_0": {"change_in_formation_energy_meV": [-174, 0, 164], "mean_distance_from_N_to_its_4_nearest_Ge_Å": [2.109, 2.121, 2.134]}, "charge_-1": {"change_in_formation_energy_meV": [-149, 0, 137], "mean_distance_from_N_to_its_3_nearest_Ge_Å": [1.926, 1.933, 1.94]}, "(+1/0)_above_the_valence_band_eV": [0.496, 0.493, 0.489], "(0/-1)_above_the_valence_band_eV": [0.835, 0.81, 0.784]}, "biaxial_strain_on_(0 0 1)_unless_another_is_named": {"strain_%": [-2.0, -1.0, 0.0, 1.0, 2.0], "stress_GPa": [-3.53, -1.71, 0.0, 1.6, 3.09], "volume_change_per_unit_strain": 1.29, "band_gap_eV": [0.855, 0.978, 1.096, 0.923, 0.756], "rise_of_the_valence_top_beyond_its_mean_slope_meV": [99, 47, 0, 88, 174], "what_spin–orbit_coupling_would_add_to_that_rise_meV": [1, 0, 0, -29, -41], "charge_+1": {"change_in_formation_energy_meV": [-223, -108, 0, 231, 447], "the_same_at_the_conduction_band_meV": [-465, -226, 0, 57, 107], "mean_distance_from_N_to_its_4_nearest_Ge_Å": [2.093, 2.104, 2.116, 2.127, 2.138]}, "charge_0": {"change_in_formation_energy_meV": [-328, -155, 0, 137, 258], "mean_distance_from_N_to_its_4_nearest_Ge_Å": [2.098, 2.109, 2.121, 2.132, 2.143]}, "charge_-1": {"change_in_formation_energy_meV": [-401, -184, 0, 23, 26], "mean_distance_from_N_to_its_3_nearest_Ge_Å": [1.921, 1.927, 1.933, 1.939, 1.945]}, "(+1/0)_above_the_valence_band_eV": [0.388, 0.446, 0.493, 0.399, 0.304], "(0/-1)_above_the_valence_band_eV": [0.738, 0.781, 0.81, 0.697, 0.579]}, "uniaxial_stress_along_[1 1 0]_unless_another_is_named": {"strain_%": [-1.0, 0.0, 1.0], "stress_GPa": [-1.62, 0.0, 1.55], "volume_change_per_unit_strain": 0.62, "band_gap_eV": [0.99, 1.096, 1.006], "rise_of_the_valence_top_beyond_its_mean_slope_meV": [71, 0, 42], "what_spin–orbit_coupling_would_add_to_that_rise_meV": [-25, 0, -8], "charge_+1": {"change_in_formation_energy_meV": [-2, 0, 111], "the_same_at_the_conduction_band_meV": [-109, 0, 20], "mean_distance_from_N_to_its_4_nearest_Ge_Å": [2.11, 2.116, 2.121]}, "charge_0": {"change_in_formation_energy_meV": [-75, 0, 64], "mean_distance_from_N_to_its_4_nearest_Ge_Å": [2.115, 2.121, 2.126]}, "charge_-1": {"direction": ["[1 1 0]", null, "[1 -1 0]"], "change_in_formation_energy_meV": [-203, 0, -59], "mean_distance_from_N_to_its_3_nearest_Ge_Å": [1.928, 1.933, 1.934]}, "(+1/0)_above_the_valence_band_eV": [0.42, 0.493, 0.447], "(0/-1)_above_the_valence_band_eV": [0.683, 0.81, 0.687]}}, "run_times": ["HSE06 relaxation and search for lower states of the perfect supercell, in the DFT code (256 atoms): 78 s on one H200.", "HSE06 relaxation and search for lower states, in the DFT code, 3 runs (256 atoms): 86 to 95 s each on one H200.", "HSE06 relaxations and searches for lower states under strain of the perfect supercell, in the DFT code, 2 runs (256 atoms): 139 to 271 s each on one H200.", "HSE06 relaxations and searches for lower states under strain of the perfect supercell, in the DFT code, 2 runs (256 atoms): 153 to 154 s each on one H100.", "HSE06 relaxations and searches for lower states under strain, in the DFT code, 3 runs (256 atoms): 566 to 684 s each on one H200.", "DD-r²SCAN relaxation and search for lower states of the perfect supercell, in the DFT code (256 atoms): 102 s on one H200.", "DD-r²SCAN relaxation and search for lower states, in the DFT code, 3 runs (256 atoms): 98 to 137 s each on one H200.", "r²SCAN relaxation and search for lower states of the perfect supercell, in the DFT code (256 atoms): 176 s on 32 vCPUs (AMD EPYC).", "r²SCAN relaxation and search for lower states, in the DFT code, 3 runs (256 atoms): 240 to 770 s each on 32 vCPUs (AMD EPYC, Intel Xeon)."]}